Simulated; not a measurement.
{"formula": "RbYTe2O8", "space_group": "C2/c", "property": "Bader charges", "method": {"name": "r²SCAN, with Bader's analysis of the density", "program": "our DFT code", "known_error": "In our tests on over 100 crystals, our DFT code's and VASP's mean charges of an element differed by 0.01 e in the median, and by about 0.3 e at most, in perchlorates, where our DFT code's match a calculation with all the electrons."}, "notes": ["A Bader charge is not an oxidation state: in a salt it's usually smaller, and in an alloy it also counts how the atoms share the space.", "Our own script averages the atoms' charges, and gives any maximum of the density on a bond between two like atoms of a non-metal or metalloid to those atoms.", "The values leave out spin–orbit coupling.", "The remaining notes are on the crystal's structure and ground state.", "The gap in r²SCAN is typically 20 to 30% too narrow, by our tests."], "structure": {"cell": {"a": 10.618, "b": 10.719, "c": 7.262, "beta": 129.34}, "sites": [["Rb", "4e", 0, 0.1996, 0.25], ["Y", "4e", 0, 0.786, 0.25], ["Te", "8f", 0.1919, 0.489, 0.6985], ["O", "8f", 0.0219, 0.3912, 0.9681], ["O", "8f", 0.1268, 0.083, 0.6856], ["O", "8f", 0.1829, 0.4295, 0.4331], ["O", "8f", 0.2225, 0.1612, 0.1379]], "relaxed_in": "r²SCAN", "starting_structure": "a guess, made by putting other elements into another crystal's structure, and relaxing or resizing it with learned potentials"}, "values": {"mean_charges_e": {"Rb": 0.87, "Y": 2.33, "Te": 3.42, "O": -1.26}, "mean_basin_volumes_Å3": {"Rb": 22.0, "Y": 12.5, "Te": 8.8, "O": 13.5}}, "ground_state": {"method": "r²SCAN", "program": "our DFT code", "energy_above_hull_meV_per_atom": 0, "magnetic_order": "none"}, "run_times": {"this_property": ["Our DFT code, r²SCAN single point with Bader charges (24 atoms, 5×5×5 k-mesh): 17 s on 16 vCPUs (Intel Xeon)."]}}